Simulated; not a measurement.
{"material": "R3m InGaZnO₄(11-20) on P6₃/mmc BN(0001)", "family": "junctions of semiconductors and insulators", "design": {"substrate": "BN", "film": "InGaZnO4", "fit": 1}, "method": "One abrupt interface between two stoichiometric slabs in vacuum, at 0 K, with the film strained to the substrate. Indices are on the axes of each space group's standard setting. Each crystal was relaxed beforehand in r²SCAN+rVV10 in VASP. The learned potential PET-MAD ranked its faces and endings, and with D3 chose the arrangement, and but for magnetic metals and some other magnets set the film's thinning and inner displacements and each slab's far face, which DFT holds as they are. r²SCAN+rVV10 in our DFT code (PAW, 480 eV, dipole correction) relaxed up to 6 Å on each side of the interface, and the same atoms of each slab alone, for up to three pairs of endings. The values are those of the pair with the highest work of separation less the cost of its two cuts, which is the potential's less what the bare slabs gain in DFT. Band edges are those of the unstrained bulk crystals in HSE06, plus any spin–orbit shift from r²SCAN in VASP, lined up by the atoms' potentials in each slab's middle, and followed to the interface along any field there.", "check_against_measurements": {"summary": "The valence offsets were compared with published measurements on 103 pairs, whatever face was measured, and the conduction offsets on 40, many of them derived from measured gaps. They were 0.91 and 0.93 eV off (root mean square). Half of the valence offsets were within 0.38 eV, but 19 missed by over 1 eV, and the worst by 3.9 eV. Sorted afterwards, those with a face that is said to be made neutral by a partly filled plane, or with a warning of a field, did no better than predicting no change, and those with a gap of over 6 eV were about 1.2 eV off. The work and the dipole are unchecked. About a fifth of the library was added after this comparison: most of its magnets, ordered alloys and semimetals, every crystal of over 24 atoms, and those with Pr, Nd or a noble gas.", "properties": {"valence offset": {"bar": "missed, with a mean error in a change of 0.92 eV, against a bar of 0.35 and 1.76 for predicting no change", "least_change_taken_as_resolved": "0.95 eV"}, "conduction offset": {"bar": "missed, with a mean error in a change of 0.70 eV, against a bar of 0.35 and 1.42 for predicting no change", "least_change_taken_as_resolved": "0.95 eV"}}}, "known_limit": "Our DFT code often warns that a k-mesh, which is shifted off Γ, lacks the crystal's symmetry. For 107 bulk crystals with that warning, the HSE06 gaps were within 0.1 eV of VASP's. Its effect on the slabs is untested.", "warnings": ["InGaZnO₄ is a small ordered cell, which stands for a crystal whose mixed atoms are usually disordered. Its gap and band edges may differ from a random one's by a few tenths of an eV.", "Nothing tests how far the two crystals would react in time, or whether this interface could be grown. Other faces, endings or oxygen contents can give very different values."], "substrate": {"formula": "BN", "space_group": "P6_3/mmc", "lattice_lengths_A": [2.502, 2.502, 6.471], "face": "(0001)", "cells_in_the_ending": 1, "outer_planes_before_relaxing": "BN, BN at 3.2 Å", "on_the_relaxed_bare_face": "each element's outermost atom lies at a depth of 0.0 Å for B and 0.0 Å for N", "hse06_gap_eV": 5.52, "r2scan_rvv10_gap_without_spin_orbit_coupling_eV": 4.72, "spin_orbit_coupling_included": false, "bare_ionisation_energy_eV": 6.59, "bare_electron_affinity_eV": 1.07}, "film": {"formula": "InGaZnO4", "space_group": "R3m", "lattice_lengths_A": [3.31, 3.31, 25.721], "face": "(11-20)", "cells_in_the_ending": 1, "outer_planes_before_relaxing": "InGaZnO₄, InGaZnO₄ at 1.7 Å", "on_the_relaxed_bare_face": "each element's outermost atom lies at a depth of 0.0 Å for O, 0.3 Å for In, 0.3 Å for Ga and 0.4 Å for Zn", "note": "The lattice lengths are the unstrained crystal's, and the bare levels the strained film's.", "hse06_gap_eV": 2.99, "r2scan_rvv10_gap_without_spin_orbit_coupling_eV": 1.71, "spin_orbit_coupling_included": true, "bare_ionisation_energy_eV": 7.17, "bare_electron_affinity_eV": 4.18}, "fit": "2 cells of InGaZnO₄(11-20) on 18 of BN(0001), with [1-10-1] along [01-10], in 97.6 Å² and 370 atoms; the film is strained by +1.3% and −2.0% in the plane and +0.7% along its normal", "values": {"valence_offset_eV": -0.22, "conduction_offset_eV": -2.75, "work_of_separation_J_per_m2": 0.4, "shortest_distance_across_A": 2.87, "interface_dipole_eV": 0.36, "alignment": "staggered (type II), with the lower conduction edge in InGaZnO₄ and the higher valence edge in BN"}, "standard_errors": {}, "definitions": {"valence_offset_eV": "The film's valence edge less the substrate's.", "conduction_offset_eV": "The film's conduction edge less the substrate's.", "work_of_separation_J_per_m2": "The energy to part the interface into two relaxed slabs, with the film still strained.", "shortest_distance_across_A": "The shortest distance between an atom of the substrate and one of the film.", "interface_dipole_eV": "How far joining raises the film's levels against the substrate's, from where a common vacuum level puts them."}, "search": ["the learned potential PET-MAD, with D3's dispersion, relaxed 32 placings, and has a work of separation of 0.40 J/m² for this one", "BN ends, before relaxing and in one cell of its face, in BN, BN at 3.2 Å", "InGaZnO₄ ends, before relaxing and in one cell of its face, in InGaZnO₄, InGaZnO₄ at 1.7 Å"], "other_endings": [], "bonding": "shortest distance across 2.87 Å (O–B, the film's atom first); contacts within 1.17 times their covalent radii and 0.7 Å of both atoms' shortest: none", "structure": {"cell_A": [[-7.507, -4.334, 0.0], [3.753, -10.835, 0.0], [0.0, 0.0, 50.4]], "symbols": "B N B N B N B N B N B N B N B N B N B N B N B N B N B N B N B N B N B N B N B N B N B N B N B N B N B N B N B N B N B N B N B N B N B N B N B N B N B N B N B N B N B N B N B N B N B N B N B N B N B N B N B N B N B N B N B N B N B N B N B N B N B N B N B N B N B N B N B N B N B N B N B N B N B N B N B N B N B N B N B N B N B N B N B N B N B N B N B N B N B N B N B N B N B N B N B N B N B N B N B N B N B N B N B N B N B N B N B N Zn In Ga O O O O Zn In Ga O O O O Zn In Ga O O O O Zn In Ga O O O O Zn In Ga O O O O Zn In Ga O O O O Zn In Ga O O O O Zn In Ga O O O O Zn In Ga O O O O Zn In Ga O O O O Zn In Ga O O O O Zn In Ga O O O O Zn In Ga O O O O Zn In Ga O O O O Zn In Ga O O O O Zn In Ga O O O O Zn In Ga O O O O Zn In Ga O O O O Zn In Ga O O O O Zn In Ga O O O O Zn In Ga O O O O Zn In Ga O O O O", "substrate_atoms": 216, "positions_from_the_learned_potential_A": [[-2.49, -11.56, 7.05], [-1.23, -12.28, 7.05], [-1.26, -12.29, 10.37], [-2.51, -11.57, 10.37], [-2.5, -11.56, 13.74], [-1.25, -12.28, 13.74], [-1.25, -12.28, 16.97], [-2.5, -11.56, 16.97], [-2.52, -11.53, 20.33], [-1.27, -12.25, 20.32], [-1.32, -12.2, 23.65], [-2.57, -11.48, 23.6], [-3.74, -9.39, 7.05], [-2.49, -10.11, 7.05], [-2.51, -10.12, 10.37], [-3.76, -9.4, 10.37], [-3.75, -9.39, 13.74], [-2.5, -10.11, 13.74], [-2.5, -10.11, 16.97], [-3.75, -9.39, 16.97], [-3.77, -9.36, 20.33], [-2.52, -10.09, 20.33], [-2.57, -10.05, 23.7], [-3.82, -9.32, 23.72], [-4.99, -7.22, 7.05], [-3.74, -7.95, 7.05], [-3.76, -7.96, 10.37], [-5.01, -7.23, 10.37], [-5.0, -7.22, 13.74], [-3.75, -7.95, 13.74], [-3.75, -7.95, 16.97], [-5.0, -7.22, 16.97], [-5.02, -7.2, 20.33], [-3.77, -7.92, 20.33], [-3.82, -7.87, 23.7], [-5.07, -7.15, 23.68], [-6.24, -5.06, 7.05], [-4.99, -5.78, 7.05], [-5.01, -5.79, 10.37], [-6.27, -5.07, 10.37], [-6.26, -5.06, 13.74], [-5.0, -5.78, 13.74], [-5.0, -5.78, 16.97], [-6.26, -5.06, 16.97], [-6.27, -5.03, 20.32], [-5.02, -5.75, 20.33], [-5.07, -5.7, 23.68], [-6.32, -4.98, 23.66], [-1.23, -9.39, 7.05], [0.02, -10.11, 7.05], [-0.01, -10.12, 10.37], [-1.26, -9.4, 10.37], [-1.25, -9.39, 13.74], [-0.0, -10.11, 13.74], [-0.0, -10.11, 16.97], [-1.25, -9.39, 16.97], [-1.27, -9.36, 20.33], [-0.02, -10.09, 20.33], [-0.06, -10.04, 23.7], [-1.32, -9.31, 23.8], [-2.49, -7.22, 7.05], [-1.23, -7.95, 7.05], [-1.26, -7.96, 10.37], [-2.51, -7.23, 10.37], [-2.5, -7.22, 13.74], [-1.25, -7.95, 13.74], [-1.25, -7.95, 16.97], [-2.5, -7.22, 16.97], [-2.52, -7.2, 20.34], [-1.27, -7.92, 20.34], [-1.32, -7.86, 23.75], [-2.57, -7.14, 23.66], [-3.74, -5.06, 7.05], [-2.49, -5.78, 7.05], [-2.51, -5.79, 10.37], [-3.76, -5.07, 10.37], [-3.75, -5.06, 13.74], [-2.5, -5.78, 13.74], [-2.5, -5.78, 16.97], [-3.75, -5.06, 16.97], [-3.77, -5.03, 20.32], [-2.52, -5.75, 20.33], [-2.57, -5.7, 23.68], [-3.82, -4.97, 23.66], [-4.99, -2.89, 7.05], [-3.74, -3.61, 7.05], [-3.76, -3.62, 10.37], [-5.01, -2.9, 10.37], [-5.0, -2.89, 13.74], [-3.75, -3.61, 13.74], [-3.75, -3.61, 16.97], [-5.0, -2.89, 16.97], [-1.27, -13.7, 20.32], [-3.77, -3.59, 20.32], [-3.82, -3.53, 23.62], [-1.32, -13.65, 23.64], [1.27, -9.39, 7.05], [2.52, -10.11, 7.05], [2.49, -10.12, 10.37], [1.24, -9.4, 10.37], [1.25, -9.39, 13.74], [2.5, -10.11, 13.74], [2.5, -10.11, 16.97], [1.25, -9.39, 16.97], [1.23, -9.36, 20.33], [2.48, -10.09, 20.33], [2.43, -10.03, 23.67], [1.19, -9.31, 23.65], [0.02, -7.22, 7.05], [1.27, -7.95, 7.05], [1.24, -7.96, 10.37], [-0.01, -7.23, 10.37], [-0.0, -7.22, 13.74], [1.25, -7.95, 13.74], [1.25, -7.95, 16.97], [-0.0, -7.22, 16.97], [-0.02, -7.2, 20.34], [1.23, -7.92, 20.33], [1.19, -7.87, 23.69], [-0.07, -7.15, 23.74], [-1.23, -5.06, 7.05], [0.02, -5.78, 7.05], [-0.01, -5.79, 10.37], [-1.26, -5.07, 10.37], [-1.25, -5.06, 13.74], [-0.0, -5.78, 13.74], [-0.0, -5.78, 16.97], [-1.25, -5.06, 16.97], [-1.27, -5.03, 20.33], [-0.02, -5.75, 20.33], [-0.06, -5.7, 23.7], [-1.32, -4.98, 23.68], [-2.49, -2.89, 7.05], [-1.23, -3.61, 7.05], [-1.26, -3.62, 10.37], [-2.51, -2.9, 10.37], [-2.5, -2.89, 13.74], [-1.25, -3.61, 13.74], [-1.25, -3.61, 16.97], [-2.5, -2.89, 16.97], [-2.52, -2.86, 20.32], [-1.27, -3.59, 20.33], [-1.32, -3.53, 23.68], [-2.57, -2.81, 23.62], [0.02, -11.56, 7.05], [-2.49, -1.44, 7.05], [-2.51, -1.45, 10.37], [-0.01, -11.57, 10.37], [-0.0, -11.56, 13.74], [1.25, -12.28, 13.74], [1.25, -12.28, 16.97], [-0.0, -11.56, 16.97], [-0.02, -11.53, 20.32], [1.24, -12.25, 20.32], [1.18, -12.2, 23.64], [-0.07, -11.47, 23.64], [-4.99, -11.56, 7.05], [-3.74, -12.28, 7.05], [-3.76, -12.29, 10.37], [2.49, -7.23, 10.37], [2.5, -7.22, 13.74], [-3.75, -12.28, 13.74], [-3.75, -12.28, 16.97], [2.5, -7.22, 16.97], [2.48, -7.2, 20.33], [-3.77, -12.25, 20.32], [-3.82, -12.21, 23.63], [2.44, -7.15, 23.66], [1.27, -5.06, 7.05], [-4.99, -10.11, 7.05], [-5.01, -10.12, 10.37], [1.24, -5.07, 10.37], [1.25, -5.06, 13.74], [-5.0, -10.11, 13.74], [-5.0, -10.11, 16.97], [1.25, -5.06, 16.97], [1.24, -5.03, 20.34], [-5.02, -10.09, 20.33], [-5.08, -10.04, 23.71], [1.18, -4.98, 23.68], [0.02, -2.89, 7.05], [-6.24, -7.95, 7.05], [1.24, -3.62, 10.37], [-0.01, -2.9, 10.37], [-0.0, -2.89, 13.74], [-6.26, -7.95, 13.74], [-6.26, -7.95, 16.97], [-0.0, -2.89, 16.97], [-0.02, -2.86, 20.33], [1.23, -3.58, 20.33], [1.18, -3.54, 23.68], [-0.07, -2.81, 23.68], [-1.23, -0.72, 7.05], [0.02, -1.44, 7.05], [-0.01, -1.45, 10.37], [-1.26, -0.73, 10.37], [-1.25, -0.72, 13.74], [-0.0, -1.44, 13.74], [-0.0, -1.44, 16.97], [-1.25, -0.72, 16.97], [2.49, -11.53, 20.33], [-0.02, -1.42, 20.32], [-0.06, -1.37, 23.69], [2.43, -11.48, 23.67], [-3.74, -13.72, 7.05], [-6.24, -3.61, 7.05], [-6.27, -3.62, 10.37], [-3.76, -13.73, 10.37], [-3.75, -13.72, 13.74], [-2.5, -14.45, 13.74], [-2.5, -14.45, 16.97], [-3.75, -13.72, 16.97], [-3.77, -13.7, 20.32], [-2.52, -14.42, 20.32], [-2.57, -14.37, 23.65], [-3.82, -13.65, 23.66], [-6.08, -6.33, 42.99], [-1.69, -9.39, 43.09], [0.19, -6.99, 43.08], [0.52, -8.83, 43.2], [1.86, -6.24, 43.32], [-1.63, -7.31, 43.35], [-4.27, -5.92, 43.25], [-5.31, -9.43, 41.68], [-3.01, -6.81, 41.68], [-0.74, -4.12, 41.59], [-0.1, -5.9, 41.52], [1.1, -3.42, 41.7], [-0.7, -10.17, 41.35], [-3.37, -8.92, 41.67], [-6.25, -6.76, 39.91], [-2.14, -9.56, 39.9], [0.16, -6.83, 39.9], [0.91, -8.59, 39.92], [2.06, -6.16, 39.97], [-1.69, -7.44, 39.94], [-4.35, -6.29, 39.93], [-5.28, -9.5, 38.27], [-3.01, -6.82, 38.27], [-0.77, -4.12, 38.27], [-0.13, -5.92, 38.27], [1.1, -3.51, 38.27], [-0.75, -10.11, 38.27], [-3.38, -8.96, 38.27], [-6.22, -6.79, 36.6], [-2.07, -9.53, 36.6], [0.17, -6.83, 36.6], [0.81, -8.63, 36.6], [2.03, -6.22, 36.6], [-1.69, -7.4, 36.6], [-4.32, -6.25, 36.6], [-5.28, -9.5, 34.94], [-3.01, -6.82, 34.93], [-0.77, -4.12, 34.93], [-0.13, -5.92, 34.94], [1.1, -3.51, 34.93], [-0.75, -10.11, 34.94], [-3.38, -8.96, 34.93], [-6.22, -6.79, 33.27], [-2.07, -9.53, 33.27], [0.17, -6.83, 33.27], [0.81, -8.63, 33.27], [2.03, -6.22, 33.27], [-1.69, -7.4, 33.27], [-4.32, -6.25, 33.27], [-5.28, -9.5, 31.6], [-3.01, -6.82, 31.6], [-0.77, -4.12, 31.6], [-0.13, -5.92, 31.6], [1.1, -3.51, 31.6], [-0.75, -10.11, 31.6], [-3.38, -8.96, 31.6], [-6.24, -6.76, 29.97], [-2.13, -9.55, 29.97], [0.17, -6.83, 29.97], [0.9, -8.59, 29.96], [2.07, -6.16, 29.9], [-1.68, -7.43, 29.93], [-4.34, -6.28, 29.93], [-5.3, -9.42, 28.2], [-3.0, -6.81, 28.21], [-0.74, -4.12, 28.29], [-0.09, -5.9, 28.34], [1.1, -3.42, 28.18], [-0.7, -10.16, 28.5], [-3.36, -8.93, 28.19], [-6.07, -6.32, 26.93], [-1.68, -9.39, 26.76], [0.2, -6.97, 26.79], [0.54, -8.81, 26.68], [1.87, -6.22, 26.55], [-1.62, -7.29, 26.53], [-4.26, -5.94, 26.61], [-4.2, -11.75, 42.99], [-3.57, -3.97, 43.09], [-1.68, -1.57, 43.08], [-1.36, -3.41, 43.2], [-0.02, -0.83, 43.32], [0.25, -12.73, 43.35], [-2.4, -11.33, 43.25], [-3.43, -14.84, 41.68], [-1.14, -12.23, 41.68], [1.14, -9.54, 41.59], [1.78, -11.32, 41.52], [2.98, -8.84, 41.7], [-2.57, -4.76, 41.35], [-5.25, -3.5, 41.67], [-4.37, -12.18, 39.91], [-4.02, -4.14, 39.9], [-1.71, -1.41, 39.9], [-0.97, -3.17, 39.92], [0.18, -0.74, 39.97], [0.19, -12.85, 39.94], [-2.47, -11.71, 39.93], [-3.4, -14.91, 38.27], [-1.13, -12.23, 38.27], [1.1, -9.54, 38.27], [1.75, -11.34, 38.27], [2.97, -8.93, 38.27], [-2.63, -4.69, 38.27], [-5.26, -3.54, 38.27], [-4.34, -12.21, 36.6], [-3.95, -4.11, 36.6], [-1.71, -1.41, 36.6], [-1.06, -3.21, 36.6], [0.16, -0.8, 36.6], [0.19, -12.82, 36.6], [-2.44, -11.67, 36.6], [-3.4, -14.91, 34.94], [-1.13, -12.23, 34.93], [1.1, -9.54, 34.93], [1.75, -11.34, 34.94], [2.97, -8.93, 34.93], [-2.63, -4.69, 34.94], [-5.26, -3.54, 34.93], [-4.34, -12.21, 33.27], [-3.95, -4.11, 33.27], [-1.71, -1.41, 33.27], [-1.06, -3.21, 33.27], [0.16, -0.8, 33.27], [0.19, -12.82, 33.27], [-2.44, -11.67, 33.27], [-3.4, -14.91, 31.6], [-1.13, -12.23, 31.6], [1.1, -9.54, 31.6], [1.75, -11.34, 31.6], [2.97, -8.93, 31.6], [-2.63, -4.69, 31.6], [-5.26, -3.54, 31.6], [-4.36, -12.17, 29.97], [-4.01, -4.14, 29.97], [-1.71, -1.41, 29.97], [-0.98, -3.17, 29.95], [0.19, -0.75, 29.9], [0.19, -12.85, 29.92], [-2.46, -11.7, 29.92], [-3.43, -14.84, 28.21], [-1.13, -12.22, 28.2], [1.13, -9.53, 28.29], [1.79, -11.3, 28.36], [2.98, -8.84, 28.18], [-2.57, -4.75, 28.51], [-5.24, -3.51, 28.19], [-4.2, -11.73, 26.92], [-3.57, -3.98, 26.78], [-1.68, -1.57, 26.82], [-1.34, -3.41, 26.67], [-0.01, -0.83, 26.55], [0.25, -12.72, 26.54], [-2.38, -11.35, 26.61]], "relaxed_positions_A": [[-2.49, -11.56, 7.05], [-1.23, -12.28, 7.05], [-1.26, -12.29, 10.37], [-2.51, -11.57, 10.37], [-2.5, -11.56, 13.74], [-1.25, -12.28, 13.74], [-1.25, -12.28, 16.97], [-2.5, -11.56, 16.97], [-2.55, -11.53, 20.25], [-1.3, -12.25, 20.24], [-1.33, -12.21, 23.53], [-2.58, -11.49, 23.49], [-3.74, -9.39, 7.05], [-2.49, -10.11, 7.05], [-2.51, -10.12, 10.37], [-3.76, -9.4, 10.37], [-3.75, -9.39, 13.74], [-2.5, -10.11, 13.74], [-2.5, -10.11, 16.97], [-3.75, -9.39, 16.97], [-3.79, -9.35, 20.26], [-2.54, -10.08, 20.26], [-2.58, -10.05, 23.61], [-3.83, -9.33, 23.64], [-4.99, -7.22, 7.05], [-3.74, -7.95, 7.05], [-3.76, -7.96, 10.37], [-5.01, -7.23, 10.37], [-5.0, -7.22, 13.74], [-3.75, -7.95, 13.74], [-3.75, -7.95, 16.97], [-5.0, -7.22, 16.97], [-5.04, -7.19, 20.26], [-3.79, -7.91, 20.26], [-3.82, -7.88, 23.6], [-5.07, -7.16, 23.58], [-6.24, -5.06, 7.05], [-4.99, -5.78, 7.05], [-5.01, -5.79, 10.37], [-6.27, -5.07, 10.37], [-6.26, -5.06, 13.74], [-5.0, -5.78, 13.74], [-5.0, -5.78, 16.97], [-6.26, -5.06, 16.97], [-6.3, -5.02, 20.25], [-5.05, -5.74, 20.25], [-5.07, -5.71, 23.56], [-6.31, -4.99, 23.54], [-1.23, -9.39, 7.05], [0.02, -10.11, 7.05], [-0.01, -10.12, 10.37], [-1.26, -9.4, 10.37], [-1.25, -9.39, 13.74], [0.0, -10.11, 13.74], [0.0, -10.11, 16.97], [-1.25, -9.39, 16.97], [-1.29, -9.35, 20.26], [-0.05, -10.08, 20.25], [-0.06, -10.05, 23.61], [-1.32, -9.33, 23.73], [-2.49, -7.22, 7.05], [-1.23, -7.95, 7.05], [-1.26, -7.96, 10.37], [-2.51, -7.23, 10.37], [-2.5, -7.22, 13.74], [-1.25, -7.95, 13.74], [-1.25, -7.95, 16.97], [-2.5, -7.22, 16.97], [-2.54, -7.18, 20.26], [-1.29, -7.91, 20.27], [-1.33, -7.87, 23.67], [-2.57, -7.16, 23.56], [-3.74, -5.06, 7.05], [-2.49, -5.78, 7.05], [-2.51, -5.79, 10.37], [-3.76, -5.07, 10.37], [-3.75, -5.06, 13.74], [-2.5, -5.78, 13.74], [-2.5, -5.78, 16.97], [-3.75, -5.06, 16.97], [-3.79, -5.02, 20.25], [-2.54, -5.74, 20.26], [-2.57, -5.72, 23.56], [-3.82, -4.98, 23.56], [-4.99, -2.89, 7.05], [-3.74, -3.61, 7.05], [-3.76, -3.62, 10.37], [-5.01, -2.9, 10.37], [-5.0, -2.89, 13.74], [-3.75, -3.61, 13.74], [-3.75, -3.61, 16.97], [-5.0, -2.89, 16.97], [-1.29, -13.69, 20.25], [-3.79, -3.58, 20.25], [-3.82, -3.54, 23.51], [-1.32, -13.65, 23.53], [1.27, -9.39, 7.05], [2.52, -10.11, 7.05], [2.49, -10.12, 10.37], [1.24, -9.4, 10.37], [1.25, -9.39, 13.74], [2.5, -10.11, 13.74], [2.5, -10.11, 16.97], [1.25, -9.39, 16.97], [1.2, -9.36, 20.25], [2.46, -10.08, 20.25], [2.43, -10.06, 23.56], [1.19, -9.33, 23.55], [0.02, -7.22, 7.05], [1.27, -7.95, 7.05], [1.24, -7.96, 10.37], [-0.01, -7.23, 10.37], [0.0, -7.22, 13.74], [1.25, -7.95, 13.74], [1.25, -7.95, 16.97], [0.0, -7.22, 16.97], [-0.04, -7.19, 20.26], [1.21, -7.91, 20.26], [1.19, -7.89, 23.59], [-0.07, -7.16, 23.66], [-1.23, -5.06, 7.05], [0.02, -5.78, 7.05], [-0.01, -5.79, 10.37], [-1.26, -5.07, 10.37], [-1.25, -5.06, 13.74], [0.0, -5.78, 13.74], [0.0, -5.78, 16.97], [-1.25, -5.06, 16.97], [-1.29, -5.02, 20.26], [-0.04, -5.74, 20.26], [-0.07, -5.71, 23.59], [-1.32, -4.99, 23.57], [-2.49, -2.89, 7.05], [-1.23, -3.61, 7.05], [-1.26, -3.62, 10.37], [-2.51, -2.9, 10.37], [-2.5, -2.89, 13.74], [-1.25, -3.61, 13.74], [-1.25, -3.61, 16.97], [-2.5, -2.89, 16.97], [-2.54, -2.85, 20.25], [-1.29, -3.57, 20.25], [-1.31, -3.55, 23.56], [-2.57, -2.82, 23.51], [0.02, -11.56, 7.05], [-2.49, -1.44, 7.05], [-2.51, -1.45, 10.37], [-0.01, -11.57, 10.37], [0.0, -11.56, 13.74], [1.25, -12.28, 13.74], [1.25, -12.28, 16.97], [0.0, -11.56, 16.97], [-0.05, -11.53, 20.25], [1.21, -12.24, 20.25], [1.18, -12.21, 23.53], [-0.07, -11.49, 23.53], [-4.99, -11.56, 7.05], [-3.74, -12.28, 7.05], [-3.76, -12.29, 10.37], [2.49, -7.23, 10.37], [2.5, -7.22, 13.74], [-3.75, -12.28, 13.74], [-3.75, -12.28, 16.97], [2.5, -7.22, 16.97], [2.46, -7.19, 20.26], [-3.8, -12.25, 20.25], [-3.82, -12.22, 23.52], [2.43, -7.16, 23.56], [1.27, -5.06, 7.05], [-4.99, -10.11, 7.05], [-5.01, -10.12, 10.37], [1.24, -5.07, 10.37], [1.25, -5.06, 13.74], [-5.0, -10.11, 13.74], [-5.0, -10.11, 16.97], [1.25, -5.06, 16.97], [1.21, -5.02, 20.26], [-5.04, -10.08, 20.26], [-5.08, -10.05, 23.61], [1.17, -4.99, 23.56], [0.02, -2.89, 7.05], [-6.24, -7.95, 7.05], [1.24, -3.62, 10.37], [-0.01, -2.9, 10.37], [0.0, -2.89, 13.74], [-6.26, -7.95, 13.74], [-6.26, -7.95, 16.97], [0.0, -2.89, 16.97], [-0.04, -2.86, 20.25], [1.22, -3.57, 20.26], [1.18, -3.55, 23.56], [-0.06, -2.82, 23.56], [-1.23, -0.72, 7.05], [0.02, -1.44, 7.05], [-0.01, -1.45, 10.37], [-1.26, -0.73, 10.37], [-1.25, -0.72, 13.74], [0.0, -1.44, 13.74], [0.0, -1.44, 16.97], [-1.25, -0.72, 16.97], [2.46, -11.52, 20.25], [-0.04, -1.41, 20.25], [-0.06, -1.38, 23.57], [2.43, -11.5, 23.57], [-3.74, -13.72, 7.05], [-6.24, -3.61, 7.05], [-6.27, -3.62, 10.37], [-3.76, -13.73, 10.37], [-3.75, -13.72, 13.74], [-2.5, -14.45, 13.74], [-2.5, -14.45, 16.97], [-3.75, -13.72, 16.97], [-3.8, -13.69, 20.25], [-2.54, -14.41, 20.24], [-2.57, -14.38, 23.54], [-3.82, -13.66, 23.55], [-6.06, -6.34, 42.91], [-1.67, -9.4, 43.01], [0.22, -7.0, 42.99], [0.54, -8.84, 43.11], [1.88, -6.25, 43.23], [-1.61, -7.32, 43.27], [-4.25, -5.92, 43.17], [-5.29, -9.43, 41.59], [-2.99, -6.82, 41.59], [-0.72, -4.13, 41.5], [-0.07, -5.91, 41.44], [1.12, -3.43, 41.62], [-0.67, -10.18, 41.27], [-3.35, -8.93, 41.59], [-6.23, -6.77, 39.83], [-2.12, -9.57, 39.82], [0.18, -6.84, 39.82], [0.93, -8.59, 39.83], [2.08, -6.17, 39.88], [-1.67, -7.44, 39.86], [-4.33, -6.3, 39.85], [-5.26, -9.51, 38.18], [-2.99, -6.82, 38.18], [-0.75, -4.13, 38.18], [-0.1, -5.93, 38.18], [1.12, -3.52, 38.18], [-0.73, -10.12, 38.18], [-3.36, -8.97, 38.18], [-6.2, -6.8, 36.52], [-2.05, -9.53, 36.52], [0.19, -6.84, 36.52], [0.83, -8.64, 36.52], [2.06, -6.23, 36.52], [-1.66, -7.41, 36.52], [-4.3, -6.26, 36.52], [-5.26, -9.51, 34.85], [-2.99, -6.82, 34.85], [-0.75, -4.13, 34.85], [-0.1, -5.93, 34.85], [1.12, -3.52, 34.85], [-0.73, -10.12, 34.85], [-3.36, -8.97, 34.85], [-6.2, -6.8, 33.18], [-2.05, -9.53, 33.18], [0.19, -6.84, 33.18], [0.83, -8.64, 33.18], [2.06, -6.23, 33.18], [-1.66, -7.41, 33.18], [-4.3, -6.26, 33.18], [-5.26, -9.51, 31.52], [-2.99, -6.82, 31.52], [-0.75, -4.13, 31.52], [-0.1, -5.93, 31.52], [1.12, -3.52, 31.52], [-0.73, -10.12, 31.52], [-3.36, -8.97, 31.52], [-6.21, -6.76, 29.88], [-2.12, -9.57, 29.88], [0.18, -6.84, 29.88], [0.92, -8.59, 29.87], [2.08, -6.18, 29.82], [-1.67, -7.45, 29.84], [-4.31, -6.29, 29.85], [-5.27, -9.43, 28.12], [-2.98, -6.82, 28.12], [-0.72, -4.13, 28.2], [-0.08, -5.9, 28.26], [1.13, -3.44, 28.1], [-0.68, -10.16, 28.41], [-3.34, -8.94, 28.09], [-6.05, -6.37, 26.8], [-1.66, -9.41, 26.66], [0.22, -6.99, 26.71], [0.58, -8.82, 26.6], [1.89, -6.24, 26.48], [-1.6, -7.3, 26.47], [-4.25, -5.94, 26.54], [-4.18, -11.76, 42.91], [-3.55, -3.98, 43.01], [-1.66, -1.58, 42.99], [-1.34, -3.42, 43.11], [0.0, -0.83, 43.23], [0.27, -12.73, 43.27], [-2.37, -11.34, 43.17], [-3.41, -14.85, 41.59], [-1.11, -12.23, 41.59], [1.16, -9.55, 41.5], [1.8, -11.33, 41.44], [3.0, -8.85, 41.62], [-2.55, -4.76, 41.27], [-5.23, -3.51, 41.59], [-4.35, -12.19, 39.83], [-4.0, -4.15, 39.82], [-1.69, -1.42, 39.82], [-0.94, -3.18, 39.83], [0.2, -0.75, 39.88], [0.21, -12.86, 39.86], [-2.45, -11.72, 39.85], [-3.38, -14.92, 38.18], [-1.11, -12.24, 38.18], [1.13, -9.54, 38.18], [1.77, -11.35, 38.18], [2.99, -8.94, 38.18], [-2.6, -4.7, 38.18], [-5.24, -3.55, 38.18], [-4.32, -12.21, 36.52], [-3.93, -4.12, 36.52], [-1.69, -1.42, 36.52], [-1.04, -3.22, 36.52], [0.18, -0.81, 36.52], [0.21, -12.82, 36.52], [-2.42, -11.67, 36.52], [-3.38, -14.92, 34.85], [-1.11, -12.24, 34.85], [1.13, -9.54, 34.85], [1.77, -11.35, 34.85], [2.99, -8.94, 34.85], [-2.6, -4.7, 34.85], [-5.24, -3.55, 34.85], [-4.32, -12.21, 33.18], [-3.93, -4.12, 33.18], [-1.69, -1.42, 33.18], [-1.04, -3.22, 33.18], [0.18, -0.81, 33.18], [0.21, -12.82, 33.18], [-2.42, -11.67, 33.18], [-3.38, -14.92, 31.52], [-1.11, -12.24, 31.52], [1.13, -9.54, 31.52], [1.77, -11.35, 31.52], [2.99, -8.94, 31.52], [-2.6, -4.7, 31.52], [-5.24, -3.55, 31.52], [-4.34, -12.18, 29.88], [-4.0, -4.15, 29.88], [-1.69, -1.42, 29.88], [-0.94, -3.18, 29.86], [0.21, -0.75, 29.82], [0.21, -12.85, 29.84], [-2.44, -11.72, 29.85], [-3.4, -14.85, 28.11], [-1.11, -12.24, 28.12], [1.16, -9.55, 28.21], [1.8, -11.32, 28.27], [3.01, -8.85, 28.09], [-2.56, -4.75, 28.42], [-5.22, -3.52, 28.1], [-4.18, -11.77, 26.8], [-3.55, -3.99, 26.69], [-1.67, -1.58, 26.72], [-1.32, -3.41, 26.58], [0.01, -0.85, 26.48], [0.27, -12.73, 26.45], [-2.37, -11.36, 26.54]], "largest_force_eV_per_A": 0.243}, "run_times": ["structure search with the learned potential PET-MAD and D3 (370 atoms): 1,534 s on 16 vCPUs (Intel Xeon).", "r²SCAN+rVV10 potentials and edges of a bulk crystal in our DFT code, 2 runs (4 to 7 atoms): 3 to 7 s each on 16 vCPUs (AMD EPYC).", "HSE06 band edges of a bulk crystal in our DFT code, 2 runs (4 to 7 atoms): 4 to 10 s each on 16 vCPUs (AMD EPYC).", "r²SCAN+rVV10 relaxation of a slab in our DFT code, 3 runs (154 to 370 atoms): 77 to 1,384 s each on 16 vCPUs (Intel Xeon).", "r²SCAN+rVV10 single point of a slab in our DFT code (370 atoms): 400 s on 60 vCPUs (Intel Xeon).", "r²SCAN+rVV10 single point of a slab in our DFT code, 2 runs (154 to 216 atoms): 67 to 91 s each on 16 vCPUs (AMD EPYC)."]}